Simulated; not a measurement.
{"property": "nucleation of a metal on a surface: a small cluster, flat against heaped", "metal": "Ta", "atoms": 3, "substrate": "W(110)", "series": ["Ta clusters on W(110), by the number of atoms", "Clusters of 3 atoms on W(110), by the metal", "Clusters of 3 Ta atoms, by the substrate"], "slab": "The slab was cut from the bulk crystal, and its lowest 48 atoms are held. Its cell has 96 atoms.", "method": "Plane-wave PAW DFT, with a dipole correction, a 3×3 k-mesh and 0.15 eV of Gaussian smearing, from which the energies are extrapolated to none. r²SCAN+rVV10 (cutoff 450 eV) chose the structures. RPBE (420 eV) and PBEsol (420 eV) relaxed those again wherever they give a value, with no wider search. Each of these has its own lattice constant. In the DFT code each final energy had a search for lower electronic states with collinear spins, which doesn't try every magnetic order. There is no spin–orbit, zero-point or thermal term, and no vibrations were calculated. The free atom is in each method's lowest state, which needn't be the real atom's.", "search": "The learned potentials PET-MAD-S v1.6.0 and PET-OMat-S v1.0.0 (with D3) relaxed 200 random, grown and altered starts, and any that split or came within 4.3 Å of its periodic image was dropped. r²SCAN+rVV10 at 450 eV on a 2×2 k-mesh shifted off Γ began to relax 3 of their low structures, and went on with 1, of which 1 had the full settings. A potential also chose some of the relaxations' steps, but every structure here ends on DFT's own forces (at most 0.06 eV/Å, or 0.08 in the other relaxed methods).", "definitions": "A cluster is heaped if an atom sits on top of others, or stands over 1.2 Å above one and clearly further from the slab, so an upright one counts. Any other is called flat, and can be tilted, puckered or even three-dimensional. Either may be a saddle. One under which a bond of the slab has parted counts apart, as reacted. Reactions, alloying and defects weren't searched for. But for their difference, the energies are of the lower of flat and heaped, and a positive binding is a gain.", "known_errors": "This method missed our own marks against measurements. In r²SCAN+rVV10, dimers' binding on metals had a median error of 47% (0.09 eV; always guessing the measured median gives 34%), too strong in 6 of 14, with the right sign in 10 of 11 changes over 0.1 eV. Lone atoms' binding, nearly all on metals, had a median error of 26% (0.53 eV; always guessing the measured median gives 15%), too strong in 21 of 26, with the right sign in 48 of 62 changes over 0.1 eV. Whether the flat cluster of six is the lower gave the observed wetting in 50 of 59 pairs, and wrongly said 'wets' in 9 and 'does not wet' in 0, while guessing that metals alone are wetted gets 50. No nitride, silica or passivated face was among these. A search of twice the effort from another seed, on 25 random pairs of this sort, ended over 0.1 eV lower for 8 of 129 structures and as much higher for 1 (by at most 1.2 eV, or 11% of that one's binding against free atoms). It found 6 forms that the first hadn't, and missed 3. With a denser mesh (and a metal one layer thicker) or a wider sheet, the binding per atom of 12 clusters of four against free atoms moved by at most 0.09 eV (2%). Heaped less flat moved by at most 0.11 eV (10% of its mean size), but for one case whose new search missed the lowest heap, by 2.0 eV.", "energies_eV": {"binding per atom, against lone adatoms": {"r²SCAN+rVV10": 0.42, "RPBE": 0.36, "PBEsol": 0.45}, "binding of the last atom, against a lone adatom": {"r²SCAN+rVV10": 0.84, "RPBE": 0.71, "PBEsol": 0.87}, "energy per atom over the bulk metal": {"r²SCAN+rVV10": 0.49, "RPBE": 0.43, "PBEsol": 0.54}, "binding per atom, against free atoms": {"r²SCAN+rVV10": 7.81, "RPBE": 7.05, "PBEsol": 8.39}}, "agreement_on_the_sign": {"binding per atom, against lone adatoms": "all 3 methods agree"}, "forms_not_found": {"heaped": "The potentials' search gave no heaped structure, so DFT tried none."}, "structures_in_r²SCAN+rVV10": {"surface_cell_ang": [[10.95, -7.74], [7.3, 10.33]], "flat": {"shape": "planar", "raised_atoms": 0, "distances_between_neighbours_ang": [2.74, 2.75, 2.89], "each_atom's_nearest_in_the_slab_ang": ["W 2.59, W 2.59", "W 2.54, W 2.67, W 2.90", "W 2.54, W 2.67, W 2.90"], "heights_over_the_clean_slab's_highest_atom_but_H_ang": [2.12, 2.04, 2.04], "largest_move_of_a_slab_atom_but_H_ang": 0.08, "bader_charge_e": 0.72, "atoms'_Hirshfeld_moments_muB": [0.0, 0.0, 0.0], "moment_of_the_cell_muB": 0.0, "work_function_eV": 4.09, "binding_within_the_cluster_lifted_off_and_frozen_eV": 7.52, "binding_of_that_frozen_cluster_to_the_slab_eV": 15.92, "distance_to_its_periodic_image_ang": 9.8, "atoms_from_its_middle_ang": ["Ta 1.27 -0.90 0.05", "Ta -1.47 -0.73 -0.03", "Ta 0.20 1.63 -0.03"], "nearest_slab_atoms_ang": ["W -0.55 0.39 -2.11", "W 0.35 -2.21 -1.99", "W 2.20 0.40 -1.99", "W -2.38 -2.22 -2.05", "W 1.30 2.98 -2.05", "W -1.45 2.99 -1.99", "W -3.30 0.37 -1.99", "W 3.11 -2.20 -2.00"]}}, "lone_adatom": {"binding_against_the_free_atom_eV": {"r²SCAN+rVV10": 7.39, "RPBE": 6.69, "PBEsol": 7.94}, "in_r²SCAN+rVV10": {"each_atom's_nearest_in_the_slab_ang": ["W 2.52, W 2.52, W 2.84, W 2.84"], "heights_over_the_clean_slab's_highest_atom_but_H_ang": [1.92], "largest_move_of_a_slab_atom_but_H_ang": 0.12, "bader_charge_e": 0.31, "atoms'_Hirshfeld_moments_muB": [0.0], "moment_of_the_cell_muB": 0.0, "work_function_eV": 4.53}}, "free_atom's_unpaired_electrons": {"r²SCAN+rVV10": 3.0, "RPBE": 3.0, "PBEsol": 3.0}, "bulk_metal_cohesive_energy_eV": {"r²SCAN+rVV10": 8.31, "RPBE": 7.48, "PBEsol": 8.93}, "clean_slab_in_r²SCAN+rVV10": {"work_function_eV": 4.98}, "other_runs": "Those of the lone adatom, the clean slab and the other references are in this pair's record of two atoms, and each smaller cluster's in its own.", "run_times": ["search for a cluster's structures on the learned potential PET-MAD-S v1.6.0 (99 atoms): 237 s on 8 vCPUs (Intel Xeon).", "search for a cluster's structures on the learned potential PET-OMat-S v1.0.0 (99 atoms): 236 s on 8 vCPUs (AMD EPYC).", "r²SCAN+rVV10 points of a first look at a cluster (first steps chosen on PET-MAD-S v1.6.0, corrected to them), in the DFT code, 2 runs (99 atoms): 279 to 319 s each on 8 vCPUs (AMD EPYC).", "r²SCAN+rVV10 points of a first look at a cluster (first steps chosen on PET-OMat-S v1.0.0, corrected to them), in the DFT code (99 atoms): 285 s on 8 vCPUs (Intel Xeon).", "r²SCAN+rVV10 points that relax a cluster, with the search for lower states (first steps chosen on PET-MAD-S v1.6.0, corrected to them), in the DFT code (99 atoms): 962 s on 32 vCPUs (AMD EPYC).", "RPBE points that relax a cluster, with the search for lower states (first steps chosen on PET-MAD-S v1.6.0, corrected to them), in the DFT code (99 atoms): 393 s on 32 vCPUs (AMD EPYC).", "PBEsol points that relax a cluster, with the search for lower states (first steps chosen on PET-MAD-S v1.6.0, corrected to them), in the DFT code (99 atoms): 381 s on 32 vCPUs (AMD EPYC).", "r²SCAN+rVV10 single points of a cluster lifted off its slab, with the search for lower states, in the DFT code (3 atoms): 185 s on 8 vCPUs (AMD EPYC)."]}